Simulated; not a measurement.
{"formula": "BeSe2O5", "space_group": "P-1", "property": "band gap", "method": {"name": "HSE06, without phonons or spin–orbit coupling, but for the values that name the coupling", "program": "dft", "known_error": "In our tests on crystals other than halides to which it gave 4 to 6 eV, HSE06 missed 14 measured band gaps by 0.4 eV on average, nearly always too narrow, and 28 edges of absorption by as much, either way."}, "notes": ["HSE06's band edges were sought on its k-mesh, at points where the ground state's bands lie at or near their edges, and where its own levels pointed to a narrower gap. So a place that symmetry doesn't fix is usually taken from those bands, and is only rough.", "Coordinates of k are in the reciprocal axes of the conventional cell."], "caution": "The crystal's structure or ground state is in some doubt; see the notes after the results.", "values": {"band_gap_eV": 4.77, "gap_type": "indirect", "valence_top_at": "near k = (0.33, 0.14, −0.75)", "conduction_bottom_at": "near k = (0.35, 0.15, −0.21)", "least_direct_gap_eV": 4.81, "least_direct_gap_at": "zone-boundary point k = (0.5, 0, 0)", "band_gap_with_spin_orbit_eV": 4.76}, "structure": {"cell": {"a": 5.378, "b": 6.822, "c": 7.431, "alpha": 110.81, "beta": 104.21, "gamma": 110.23}, "sites": [["Be", "2i", 0.1353, 0.3597, 0.1523], ["Se", "2i", 0.1105, 0.3286, 0.7353], ["Se", "2i", 0.3979, 0.0611, 0.2266], ["O", "2i", 0.1246, 0.573, 0.3356], ["O", "2i", 0.1447, 0.9767, 0.3447], ["O", "2i", 0.1825, 0.876, 0.9665], ["O", "2i", 0.2316, 0.4573, 0.9983], ["O", "2i", 0.3997, 0.317, 0.2651]], "relaxed_in": "r²SCAN+rVV10", "starting_structure": "a guess, made by putting other elements into another crystal's structure, and relaxing or resizing it with learned potentials"}, "ground_state": {"method": "r²SCAN+rVV10", "program": "dft", "energy_above_hull_meV_per_atom": 0, "band_gap_eV": 3.74, "magnetic_order": "none"}, "notes_on_the_results": {"notes": ["The gap with spin–orbit coupling is HSE06's, less the 0.01 eV that the coupling takes from the gap in r²SCAN on this structure.", "The remaining notes are on the crystal's structure and ground state.", "The crystal's relaxation moved far from the starting structure."]}, "run_times": {"this_property": ["HSE06 single point with band energies (16 atoms, 36 k-points, bands at 9 k-points): 27 s on 16 vCPUs (Intel Xeon).", "r²SCAN single point (16 atoms, 48 k-points): 10 s on 4 vCPUs (AMD EPYC).", "r²SCAN single point (16 atoms, 210 k-points): 10 s on 16 vCPUs (Intel Xeon).", "r²SCAN single point with band energies, 2 runs (16 atoms, 48 k-points): 7 s (bands at 46 k-points) and 12 s (bands at 156 k-points) on 16 vCPUs (Intel Xeon).", "r²SCAN single point with band energies (16 atoms, 48 k-points, bands at 30 k-points): 10 s on 4 vCPUs (AMD EPYC).", "r²SCAN+SOC single point with band energies (16 atoms, 48 k-points, with a search for the band edges over many further k-points): 21 s on 16 vCPUs (Intel Xeon).", "Together these used 22 vCPU-minutes.", "Of these, the runs added for a study of the band edges with spin–orbit coupling (methods run: r²SCAN, r²SCAN+SOC) used 15 vCPU-minutes.", "A calculation may also rest on runs that weren't added for it."]}}